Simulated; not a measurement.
{"subject": "Segregation of Sn to the Σ5 (210)[001] symmetric tilt boundary of W (bcc)", "series": ["Guests at the Σ5 (210)[001] symmetric tilt boundary of W (bcc), in which the guest changes", "Sn at the grain boundaries of W (bcc), in which the boundary changes", "Sn at the Σ5 (210)[001] symmetric tilt boundary of bcc metals, in which the host changes"], "method": "Plane-wave PAW r²SCAN, at a cutoff of 330 eV, with no spin–orbit coupling, zero-point energy or entropy. The periodic cell has 146 sites and one guest for every 0.90 nm² of the boundary, 7.1 Å from its images. Its size is fixed, and its second boundary, whose atoms are held, is 13.2 Å away. The learned potential PET-MAD proposed forms at the boundary from 38 starts. r²SCAN relaxed 7 of those forms, mostly the likeliest to be lowest. The perfect crystal, in a cell of 128 sites, was searched likewise. The starts had the guest both on sites and in holes, and an atom that it replaces goes to the perfect crystal. A guest beside a vacancy wasn't tried, and a large one may lie lower there. Relaxations ran to 0.015 eV/Å, looser than the program's default, on 4 k-points with a Gaussian smearing of 0.25 eV. Each energy is a single point on 24 k-points, at a smearing of 0.15 eV, with a search for lower electronic states, extrapolated to no smearing. In those the program solves a few k-points and interpolates to the rest, which isn't its default, and the search's trials take a coarser mesh. The other cells' meshes are about as dense. The other methods are such single points on r²SCAN's lowest structures, scaled to their own volume of W: PBEsol (330 eV, lengths × 0.9952) and RPBE (330 eV, lengths × 1.0091). Neighbours are an element's atoms up to 1.25 times as far as its nearest. A segregation energy is a form's energy less that of the guest's lowest form in the perfect crystal, so a negative one means that the boundary binds it. Whether the guest would dissolve or precipitate isn't tested.", "known_errors": "In our tests on 14 cases in metals, twice the area moved the lowest segregation energy by 0.04 eV on average (6% of the mean size, and at most 0.20 eV), and the change in the work of separation by 0.05 eV on average (5% of the mean size, and at most 0.39 eV). Harder searches on other potentials found a form over 0.05 eV lower, in the bulk or at the boundary, in none of 40 random cases, and on the faces in 1 of 40.", "lab_check": "This sort missed its lab check, of segregation energies in metals. Differences between guests' enthalpies in one metal were off by 0.43 eV, or 139% of their measured size. The median of three of our higher-energy boundaries stood for a polycrystal. Ours is the lowest site's energy at 0 K, while a measurement is made hot, and averages over many sites.", "clean_boundary": {"method": "r²SCAN", "crystal": "bcc", "sigma": 5, "disorientation_deg": 36.87, "energy_J_m2": 2.856, "excess_volume_A": 0.3, "work_of_separation_J_m2": 5.21, "roomiest_hole_radius_A": 2.09, "roomiest_hole_radius_in_the_bulk_A": 1.77, "repeat_in_coincidence_cells": 4, "found_by": "A search of 7,752 trials on interatomic potentials, ranked by the learned PET-MAD, varied the grains' slide, the boundary's number of atoms and its repeat, at the crystal's composition. r²SCAN relaxed the lowest candidates, and this is the lowest of those that ended soundly, or the simplest that ties with it. Another form lies within 3% of its energy."}, "in_the_perfect_crystal": [{"form": "in place of W", "r²SCAN": {"site_without_the_guest": {"neighbours": "14 W at a mean 2.92 Å", "Voronoi_volume_A3": 15.9}, "guest_to_neighbours_A": {"W": [2.81, 2.81, 2.81, 2.81, 2.81, 2.81, 2.81, 2.81, 3.16, 3.16, 3.16, 3.16, 3.16, 3.16]}, "guest_Voronoi_volume_A3": 16.7, "largest_move_of_the_host_A": 0.06, "guest_Bader_charge_e": -0.04}}], "at_the_boundary": [{"form": "in place of W, 1.4 Å from the plane (the roomiest site)", "such_places_per_nm2": 2.23, "r²SCAN": {"site_without_the_guest": {"neighbours": "15 W at a mean 3.09 Å", "Voronoi_volume_A3": 18.7}, "guest_off_that_site_A": 0.33, "guest_to_neighbours_A": {"W": [2.9, 2.9, 2.91, 2.97, 2.97, 3.12, 3.12, 3.16, 3.16, 3.17, 3.19, 3.21, 3.21, 3.57, 3.6]}, "guest_Voronoi_volume_A3": 19.8, "largest_move_of_the_host_A": 0.11, "guest_Bader_charge_e": -0.05, "segregation_energy_eV": -1.3}}, {"form": "in place of W, 1.5 Å from the plane", "such_places_per_nm2": 2.23, "r²SCAN": {"site_without_the_guest": {"neighbours": "15 W at a mean 3.08 Å", "Voronoi_volume_A3": 18.3}, "guest_off_that_site_A": 0.37, "guest_to_neighbours_A": {"W": [2.91, 2.91, 2.94, 2.95, 3.01, 3.06, 3.15, 3.16, 3.16, 3.18, 3.19, 3.19, 3.2, 3.58, 3.61]}, "guest_Voronoi_volume_A3": 19.9, "largest_move_of_the_host_A": 0.56, "guest_Bader_charge_e": -0.05, "segregation_energy_eV": -1.25}}, {"form": "in place of W, 1.5 Å from the plane", "such_places_per_nm2": 2.23, "r²SCAN": {"site_without_the_guest": {"neighbours": "13 W at a mean 3.02 Å", "Voronoi_volume_A3": 18.1}, "guest_off_that_site_A": 0.43, "guest_to_neighbours_A": {"W": [2.9, 2.9, 2.91, 2.96, 2.97, 3.11, 3.13, 3.16, 3.16, 3.16, 3.19, 3.21, 3.23, 3.58, 3.62]}, "guest_Voronoi_volume_A3": 19.8, "largest_move_of_the_host_A": 0.79, "guest_Bader_charge_e": -0.05, "segregation_energy_eV": -1.22}}, {"form": "in place of W, 0.3 Å from the plane", "such_places_per_nm2": 2.23, "r²SCAN": {"site_without_the_guest": {"neighbours": "9 W at a mean 2.74 Å", "Voronoi_volume_A3": 16.1}, "guest_to_neighbours_A": {"W": [2.62, 2.68, 2.69, 2.74, 2.76, 2.82, 2.88, 2.9, 3.01]}, "guest_Voronoi_volume_A3": 17.3, "largest_move_of_the_host_A": 0.14, "guest_Bader_charge_e": -0.16, "segregation_energy_eV": -1.05}}, {"form": "in place of W, on the plane", "such_places_per_nm2": 2.23, "r²SCAN": {"site_without_the_guest": {"neighbours": "9 W at a mean 2.77 Å", "Voronoi_volume_A3": 16.8}, "guest_off_that_site_A": 0.36, "guest_to_neighbours_A": {"W": [2.62, 2.68, 2.7, 2.74, 2.76, 2.82, 2.88, 2.9, 3.02]}, "guest_Voronoi_volume_A3": 17.3, "largest_move_of_the_host_A": 0.4, "guest_Bader_charge_e": -0.16, "segregation_energy_eV": -1.05}}, {"form": "in place of W, 0.3 Å from the plane", "such_places_per_nm2": 1.11, "r²SCAN": {"site_without_the_guest": {"neighbours": "8 W at a mean 2.71 Å", "Voronoi_volume_A3": 16.7}, "guest_off_that_site_A": 0.73, "guest_to_neighbours_A": {"W": [2.62, 2.68, 2.7, 2.75, 2.76, 2.82, 2.87, 2.9, 3.01]}, "guest_Voronoi_volume_A3": 17.3, "largest_move_of_the_host_A": 0.78, "guest_Bader_charge_e": -0.16, "segregation_energy_eV": -1.03}}, {"form": "in place of W, 2.5 Å from the plane (the tightest site)", "such_places_per_nm2": 2.23, "r²SCAN": {"site_without_the_guest": {"neighbours": "13 W at a mean 2.87 Å", "Voronoi_volume_A3": 15.5}, "guest_to_neighbours_A": {"W": [2.69, 2.71, 2.71, 2.72, 2.83, 2.83, 2.89, 2.9, 2.97, 3.11, 3.12, 3.17, 3.21]}, "guest_Voronoi_volume_A3": 16.4, "largest_move_of_the_host_A": 0.14, "guest_Bader_charge_e": -0.1, "segregation_energy_eV": -0.35}}], "lowest_form": {"segregation_energy_eV": {"r²SCAN": -1.3, "PBEsol": -1.21, "RPBE": -1.24}, "agreement": "The methods agree on the sign. In r²SCAN, PBEsol and RPBE the boundary binds the guest. They span 0.09 eV, or 7% of the largest."}, "cohesion": {"method": "The cell is parted at the weakest cut that was found for the clean boundary (others may be as weak) by 13 Å of vacuum, with a dipole correction, and relaxed. The change in the work of separation is the guest's energy on the faces less that in its lowest form at the boundary (Rice and Wang's measure), so a positive one strengthens it and a negative one embrittles it. This is ideal brittle parting, with no plasticity, and it matters only as far as the guest gathers there. r²SCAN relaxed 6 of the potential's forms on the faces.", "lab_check": "This sort passed its lab check, of the sign of a guest's effect on cohesion in metals. Most of those measurements are loose, and the size of the change is unchecked.", "with_the_guest_in_its_lowest_form_on_or_just_under_either_face": {"form": "in place of W, 0.4 Å beyond the outermost plane of a face", "r²SCAN": {"site_without_the_guest": {"neighbours": "7 W at a mean 2.81 Å"}, "guest_off_that_site_A": 0.41, "guest_to_neighbours_A": {"W": [2.86, 2.89, 2.92, 2.95, 3.14, 3.14, 3.34]}, "largest_move_of_the_host_A": 0.08, "guest_Bader_charge_e": -0.21, "change_in_work_function_eV": 0.08, "segregation_energy_eV": -4.16}, "change_in_work_of_separation_eV_per_guest": {"r²SCAN": -2.86, "PBEsol": -2.82, "RPBE": -2.74}, "at_this_coverage": {"r²SCAN": {"J_m2": -0.51, "percent_of_the_clean_work": -9.8}}, "agreement": "The methods agree on the sign. In r²SCAN, PBEsol and RPBE it lowers the work of separation of the boundary. They span 0.12 eV, or 4% of the largest."}, "with_the_guest_left_where_that_cut_finds_it": {"form": "in place of W, 0.8 Å beneath the outermost plane of a face, though open to the vacuum", "r²SCAN": {"site_without_the_guest": {"neighbours": "10 W at a mean 2.89 Å"}, "guest_off_that_site_A": 0.53, "guest_to_neighbours_A": {"W": [2.87, 2.87, 2.88, 2.89, 3.12, 3.12, 3.17, 3.17, 3.43, 3.54]}, "largest_move_of_the_host_A": 0.13, "guest_Bader_charge_e": -0.13, "change_in_work_function_eV": -0.09, "segregation_energy_eV": -3.02}, "change_in_work_of_separation_eV_per_guest": {"r²SCAN": -1.72, "PBEsol": -1.71, "RPBE": -1.67}, "at_this_coverage": {"r²SCAN": {"J_m2": -0.31, "percent_of_the_clean_work": -5.9}}, "agreement": "The methods agree on the sign. In r²SCAN, PBEsol and RPBE it lowers the work of this parting, which isn't the easiest. They span 0.05 eV, or 3% of the largest."}}, "structure": {"about": "The lowest form at the boundary, relaxed in r²SCAN, in Å, from the guest outwards. The boundary is normal to z.", "cell": [[12.676, 0.0, 0.0], [0.0, 7.086, 0.0], [0.0, 0.0, 26.468]], "atoms": "Sn 0.00 0.00 0.00; W -1.60 2.42 0.06; W 1.65 2.39 0.04; W -1.62 -2.07 -1.25; W 1.72 -2.03 -1.31; W 1.22 -2.39 1.28; W -3.09 0.08 -0.40; W -1.43 -2.38 1.43; W -1.56 0.79 -2.63; W -0.01 2.29 2.18; W 1.62 0.12 2.72; W 3.16 0.10 -0.43; W -1.65 0.14 2.75; W 1.63 0.80 -2.65; W 0.04 2.95 -2.02; W 0.04 -1.30 -3.36; W -0.01 -1.95 3.63; W 3.14 2.31 2.16; W -3.15 2.32 2.16; W 3.73 -2.32 1.00; W -3.91 -2.24 1.09; W -3.16 2.95 -2.02; W -3.13 -1.30 -3.40; W 3.23 2.95 -2.04; W 3.21 -1.30 -3.42; W -0.02 0.83 4.91; W 0.04 1.52 -4.79; W 3.11 -2.00 3.53; W -3.17 -1.99 3.59; W -4.75 2.32 0.04; W 4.79 2.29 0.03; W -4.74 -1.99 -1.40; W 4.79 -1.97 -1.42; W 1.55 2.97 4.24; W 4.78 0.03 2.53; W -1.58 2.98 4.25; W -4.80 0.05 2.56; W -4.73 0.81 -2.67; W 4.80 0.81 -2.69; W -1.55 -3.44 -4.10; W 1.63 -3.43 -4.13; W -1.55 -0.60 -5.49; W 1.63 -0.60 -5.51; W 3.15 0.81 4.86; W -3.18 0.82 4.88; W -3.13 1.52 -4.79; W 3.20 1.52 -4.80; W 1.57 -1.29 5.64; W -1.60 -1.28 5.65; W -6.29 0.14 -0.47; W 6.27 -2.35 0.77; W 0.04 -2.71 -6.22; W 4.73 2.95 4.20; W -4.75 2.95 4.21; W -6.33 2.36 2.13; W -4.72 -3.43 -4.15; W 4.79 -3.43 -4.17; W -0.01 -3.42 6.37; W -6.31 2.96 -2.05; W -6.30 -1.29 -3.44; W -4.72 -0.59 -5.54; W 1.57 1.53 7.02; W 4.79 -0.59 -5.56; W -1.60 1.54 7.03; W -1.55 2.24 -6.88; W 4.74 -1.29 5.57; W 1.62 2.24 -6.90; W 6.32 -2.04 3.39; W -4.78 -1.29 5.59; W -3.13 -2.72 -6.24; W 3.21 -2.72 -6.26; W 0.04 0.10 -7.61; W -0.02 -0.58 7.77; W 3.16 -3.43 6.32; W -3.18 -3.42 6.35; W 6.32 0.79 4.81; W -6.30 1.53 -4.83; W -3.14 0.10 -7.62; W 3.21 0.11 -7.65; W 3.16 -0.59 7.71; W -3.18 -0.58 7.74; W 4.74 1.53 6.98; W -4.77 1.53 6.99; W -4.72 2.24 -6.93; W -1.55 -2.00 -8.35; W 4.79 2.24 -6.96; W 1.62 -2.00 -8.37; W 1.57 -2.71 8.46; W -1.60 -2.70 8.47; W -6.30 -2.71 -6.27; W -0.01 2.25 9.16; W 0.02 2.94 -9.00; W 6.32 -3.43 6.29; W -1.55 0.79 -9.61; W 1.61 0.80 -9.65; W -4.72 -1.99 -8.40; W 3.16 2.25 9.10; W 4.79 -1.98 -8.43; W -3.19 2.25 9.13; W -6.30 0.11 -7.68; W 6.33 -0.59 7.69; W 1.56 0.11 9.86; W -3.12 2.95 -9.02; W -1.60 0.12 9.88; W 3.19 2.95 -9.03; W 4.74 -2.71 8.42; W -4.77 -2.70 8.44; W 0.05 -1.32 -10.57; W -0.02 -1.97 10.64; W -4.67 0.82 -9.74; W 4.74 0.11 9.81; W -4.76 0.11 9.83; W 4.78 0.85 -9.84; W -3.16 -1.29 -10.62; W 3.16 -1.99 10.57; W 3.24 -1.25 -10.67; W -3.18 -1.98 10.60; W 6.33 2.25 9.08; W -6.29 2.95 -9.04; W -1.55 -3.47 -11.07; W 1.59 2.96 11.23; W 1.59 -3.51 -11.08; W -1.60 2.96 11.25; W -0.11 1.16 -11.81; W -0.01 0.85 12.04; W 3.17 0.81 11.85; W -2.69 1.16 -11.99; W -3.23 0.82 11.94; W 2.39 1.05 -12.13; W 6.33 -2.00 10.55; W -6.32 -1.21 -10.70; W 4.76 2.94 11.20; W -4.70 -3.50 -11.08; W -4.78 2.95 11.22; W 4.76 3.54 -11.10; W 1.54 -1.25 12.87; W -1.57 -1.21 12.91; W -5.21 1.16 -12.28; W 6.33 0.79 11.82; W 4.89 1.16 -12.45; W 0.01 3.54 -13.17; W 4.72 -1.32 12.77; W -4.74 -1.29 12.82; W -3.20 -3.50 -13.19; W 3.19 -3.51 -13.19; W 6.33 -3.47 -13.20"}, "run_times": ["relaxations with the learned potential PET-MAD, which propose the guest's sites, 3 runs (128 to 146 atoms): 95 to 149 s each on 16 vCPUs (AMD EPYC).", "r²SCAN relaxation, 24 runs (128 to 147 atoms): 111 to 1,227 s each on 8 vCPUs (AMD EPYC, AMD EPYC 9755, Intel Xeon, Intel Xeon 6975P-C, Intel Xeon Platinum 8259CL, Intel Xeon Platinum 8488C).", "r²SCAN single point, with a search for lower electronic states, in the DFT code (128 atoms): 31 s on one H200.", "r²SCAN single point, with a search for lower electronic states, in the DFT code, 2 runs (128 to 146 atoms): 403 to 705 s each on 16 vCPUs (AMD EPYC, Intel Xeon 6975P-C).", "PBEsol stresses of the perfect crystal, for its lattice, in the DFT code (1 atoms): 4 s on 16 vCPUs (AMD EPYC).", "PBEsol single point, with a search for lower electronic states, in the DFT code (128 atoms): 125 s on 16 vCPUs (AMD EPYC).", "PBEsol single point, with a search for lower electronic states, in the DFT code (128 atoms): 14 s on one H200.", "RPBE stresses of the perfect crystal, for its lattice, in the DFT code (1 atoms): 5 s on 16 vCPUs (AMD EPYC).", "RPBE single point, with a search for lower electronic states, in the DFT code (128 atoms): 147 s on 16 vCPUs (Intel Xeon).", "RPBE single point, with a search for lower electronic states, in the DFT code (128 atoms): 12 s on one H200.", "r²SCAN single point, with a search for lower electronic states, in the DFT code, 11 runs (146 to 147 atoms): 35 to 85 s each on one H100.", "PBEsol single point, with a search for lower electronic states, in the DFT code, 5 runs (146 atoms): 20 to 28 s each on one H100.", "RPBE single point, with a search for lower electronic states, in the DFT code, 5 runs (146 atoms): 19 to 26 s each on one H100."]}